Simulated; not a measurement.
{"series": "On amorphous ZrF₄, one Zr atom takes one NH₃ after another", "what_changes": "their number", "about": "These values are gathered from the members' own records, and the series may have further members that aren't given here. A pair of members is compared in the methods that have both. The methods disagree on it if two put it in opposite orders, each by more than any stated margin, and it's otherwise too close to tell if one is within that margin. Signs are counted likewise. A percentage is null where the mean size is within the margin. Agreement between methods doesn't show that they're right.", "quantities": [{"quantity": "the energy to take up the last ligand, in eV", "methods_and_checks": ["A model of a step in thermal atomic layer etching. Materials and reagents are varied systematically, so this pair needn't be a known or workable etch. Each value is the energy of its equation's right side less the left, so a large positive one is a very unfavourable step. What isn't in square brackets is a gas. Each gas is the one written molecule, though some would condense or form dimers, as those of Al and Ga do strongly. Plane-wave PAW DFT, with no zero-point terms. Learned potentials proposed the structures, r²SCAN+rVV10 converged them, and any other method is a single point on those. RPBE has no dispersion term, so can put a state that dispersion binds, as it does a large adsorbed molecule, far too high. This sort of step hasn't been checked against measurements on surfaces. With two or more ligands on the atom, one search alone can miss a far lower form. "], "members": [{"member": "1", "note": "[surface] + NH₃ → [Zr with 1 NH₃]. Its own record lists a doubt.", "r²SCAN+rVV10": -1.5, "HSE06-D3(BJ)": -1.57, "rev-vdW-DF2": -1.33, "RPBE": -0.81}, {"member": "2", "note": "[Zr with 1 NH₃] + NH₃ → [Zr with 2 NH₃]. Its own record lists a doubt.", "r²SCAN+rVV10": -1.39, "HSE06-D3(BJ)": -1.29, "rev-vdW-DF2": -1.22, "RPBE": -0.63, "ωB97M-V": -1.38}]}, {"quantity": "the energy for the atom to leave with its ligands, in eV", "methods_and_checks": ["A model of a step in thermal atomic layer etching. Materials and reagents are varied systematically, so this pair needn't be a known or workable etch. Each value is the energy of its equation's right side less the left, so a large positive one is a very unfavourable step. What isn't in square brackets is a gas. Each gas is the one written molecule, though some would condense or form dimers, as those of Al and Ga do strongly. Plane-wave PAW DFT, with no zero-point terms. Learned potentials proposed the structures, r²SCAN+rVV10 converged them, and any other method is a single point on those. RPBE has no dispersion term, so can put a state that dispersion binds, as it does a large adsorbed molecule, far too high. This sort of step hasn't been checked against measurements on surfaces. With two or more ligands on the atom, one search alone can miss a far lower form. "], "members": [{"member": "1", "note": "[Zr with 1 NH₃] → [vacancy] + ZrF₄(NH₃). Its own record lists a doubt.", "r²SCAN+rVV10": 3.41, "HSE06-D3(BJ)": 3.3, "rev-vdW-DF2": 2.79, "ωB97M-V": 3.38}, {"member": "2", "note": "[Zr with 2 NH₃] → [vacancy] + ZrF₄(NH₃)₂. Its own record lists a doubt.", "r²SCAN+rVV10": 3.95, "HSE06-D3(BJ)": 3.8, "rev-vdW-DF2": 3.26, "ωB97M-V": 3.9}]}, {"quantity": "the energy of the whole removal from this site, in eV", "methods_and_checks": ["A model of a step in thermal atomic layer etching. Materials and reagents are varied systematically, so this pair needn't be a known or workable etch. Each value is the energy of its equation's right side less the left, so a large positive one is a very unfavourable step. What isn't in square brackets is a gas. Each gas is the one written molecule, though some would condense or form dimers, as those of Al and Ga do strongly. Plane-wave PAW DFT, with no zero-point terms. Learned potentials proposed the structures, r²SCAN+rVV10 converged them, and any other method is a single point on those. RPBE has no dispersion term, so can put a state that dispersion binds, as it does a large adsorbed molecule, far too high. This sort of step hasn't been checked against measurements on surfaces. With two or more ligands on the atom, one search alone can miss a far lower form. "], "members": [{"member": "1", "note": "[surface] + NH₃ → [vacancy] + ZrF₄(NH₃). Its own record lists a doubt.", "r²SCAN+rVV10": 1.92, "HSE06-D3(BJ)": 1.73, "ωB97M-V": 1.93}, {"member": "2", "note": "[surface] + 2 NH₃ → [vacancy] + ZrF₄(NH₃)₂. Its own record lists a doubt.", "r²SCAN+rVV10": 1.06, "ωB97M-V": 1.07}]}]}